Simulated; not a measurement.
{"formula": "Ti3Mn2Ga6", "space_group": "Pmmn", "property": "magnetic ground state among collinear orders", "method": {"name": "r²SCAN", "program": "dft", "known_error": "On metals of V to Ni other than oxides and halides in our tests, it told rightly whether a magnet has a net moment or is an antiferromagnet in 82 of 96, made strong magnets' net moments 14% too large on average, and gave moments to 13 of 22 that have no magnetic order. Its competing phases and elements may have used any of our builds. Put on one zero, their energies agreed within 0.13 meV per atom in nine of ten, but about one magnetic run in fifty ended in another state."}, "notes": ["The moments are spins alone, and a site's is that within a sphere whose radius is about 0.4 of its atom's shortest bond.", "A label such as Ti1 counts that element's sites, in the structure's order.", "Plain r²SCAN's moments in the antiferromagnetic metals that we tested were about right where the measured ones are large, but 1 to 2 μB too high where those are about 2 μB or less. Plain r²SCAN also gives moments, small or large, to many metals that have no magnetic order."], "caution": "Some of these results are doubtful; see the notes after them.", "structure": {"origin_choice": 2, "cell": {"a": 5.28, "b": 8.479, "c": 7.513}, "sites": [["Ti", "2a", 0.25, 0.25, 0.2167], ["Ti", "4e", 0.25, 0.5254, 0.6479], ["Mn", "4c", 0, 0, 0], ["Ga", "2a", 0.25, 0.25, 0.8626], ["Ga", "2b", 0.25, 0.75, 0.9106], ["Ga", "4e", 0.25, 0.5517, 0.2813], ["Ga", "4f", 0.0082, 0.25, 0.5301]], "relaxed_in": "r²SCAN", "starting_structure": "a guess, made by putting other elements into another crystal's structure, and relaxing or resizing it with learned potentials"}, "values": {"magnetic_order": "antiferromagnetic", "kind_of_order_is_decided_in_this_method": true, "net_moment_μB_per_formula_unit": 0.0, "site_moments_μB": {"Ti1": [0.28, -0.28, 0.0], "Ti2": [0.38, -0.38, 0.0], "Mn": [3.27, -3.27], "Ga1": [0.04, -0.04, 0.0], "Ga2": [0.07, -0.07, 0.0]}, "list_of_orders": [{"order": "spins opposed in none of the Mn–Mn pairs at 2.63 Å, none at 4.24 Å and all at 7.47 Å", "energy_meV_per_magnetic_atom": -12.7}, {"order": "the ground state's order (spins opposed in half of the Mn–Mn pairs at 2.63 Å, none at 4.24 Å and none at 7.47 Å)", "energy_meV_per_magnetic_atom": -4.2}, {"order": "parallel spins on Mn with Ti1 opposed", "energy_meV_per_magnetic_atom": 0}, {"order": "spins opposed in half of the Mn–Mn pairs at 2.63 Å, none at 4.24 Å and all at 7.47 Å", "energy_meV_per_magnetic_atom": 8.0}, {"order": "spins opposed in all of the Mn–Mn pairs at 2.63 Å, none at 4.24 Å and all at 7.47 Å", "energy_meV_per_magnetic_atom": 66}]}, "ground_state": {"method": "r²SCAN", "program": "dft", "energy_above_hull_meV_per_atom": 7}, "notes_on_the_results": {"notes": ["By their coarse meshes of k-points, the list's energies can be several meV off.", "Spins are opposed in half of the Mn–Mn pairs at 2.64 Å. The spins form (100) layers 2.6 Å apart, two up and two down.", "This is the lowest state found from 23 collinear starts. The list's distances and energies, per Mn, are from rougher runs with fewer k-points, on the structure relaxed from parallel spins. With the two compared states relaxed and with the full k-points, this state lies 26 meV per Mn below the state whose large Mn spins are parallel. The order that is lowest in the list ends 12.9 meV per Mn above this one. The list leaves out further states, from +8.3 up.", "By our own fit to the orders' energies, the couplings compete. So a non-collinear order, which this search leaves out, may be lower.", "In its magnetic order, a distortion shifts atoms by up to 0.06 Å, which is averaged out in the structure that is given."]}}